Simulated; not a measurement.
{"formula": "CsBeI3", "space_group": "C2/m", "property": "Bader charges", "method": {"name": "r²SCAN+rVV10, with Bader's analysis of the density", "program": "our DFT code", "known_error": "In our tests on over 100 crystals, our DFT code's and VASP's mean charges of an element differed by 0.01 e in the median, and by about 0.3 e at most, in perchlorates, where our DFT code's match a calculation with all the electrons."}, "notes": ["A Bader charge is not an oxidation state: in a salt it's usually smaller, and in an alloy it also counts how the atoms share the space.", "Our own script averages the atoms' charges, and gives any maximum of the density on a bond between two like atoms of a non-metal or metalloid to those atoms.", "The values leave out spin–orbit coupling.", "The remaining notes are on the crystal's structure and ground state.", "The gap of a halide in r²SCAN+rVV10 is typically 25 to 35% too narrow, by our tests.", "With spin–orbit coupling a gap in r²SCAN+rVV10 is usually too narrow, so it needn't be nearer the real one than the gap without."], "values": {"mean_charges_e": {"Cs": 0.83, "Be": 1.62, "I": -0.82}, "mean_basin_volumes_Å3": {"Cs": 40.2, "Be": 2.7, "I": 51.6}}, "structure": {"cell": {"a": 12.419, "b": 10.343, "c": 6.156, "beta": 92.19}, "sites": [["Cs", "4i", 0.1691, 0, 0.74], ["Be", "4g", 0, 0.3463, 0], ["I", "4i", 0.3952, 0, 0.213], ["I", "8j", 0.114, 0.2189, 0.2344]], "relaxed_in": "r²SCAN+rVV10", "starting_structure": "a guess, made by putting other elements into another crystal's structure, and relaxing or resizing it with learned potentials"}, "ground_state": {"method": "r²SCAN+rVV10", "program": "our DFT code", "energy_above_hull_meV_per_atom": 0, "magnetic_order": "none"}, "run_times": {"this_property": ["Our DFT code, r²SCAN+rVV10 single point with Bader charges (10 atoms, 90 k-points): 35 s on 4 vCPUs (Intel Xeon)."]}}